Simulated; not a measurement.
{"series": "Substitutional Ge at the 1/2⟨111⟩ edge dislocation in bcc elements", "what_changes": "the host", "about": "These values are gathered from the members' own records, and the series may have further members that aren't given here. A pair of members is compared in the methods that have both. The methods disagree on it if two put it in opposite orders, each by more than any stated margin, and it's otherwise too close to tell if one is within that margin. Signs are counted likewise. A percentage is null where the mean size is within the margin. Agreement between methods doesn't show that they're right.", "quantities": [{"quantity": "the binding energy at the best place found, in eV (positive for attraction)", "methods_and_checks": ["Plane-wave PAW DFT, on periodic arrays of dislocations 1 to 4 nm apart. PBEsol relaxed the structures, or RPBE those of Fe, Co and Ni, and the other methods are single points. This kind of calculation narrowly missed its check against measurements. r²SCAN gave 9 of 13 bindings within a factor of 1.5 (median error 18%), while H in Al, N in Fe, O in Ta and Ag in Al were 36 to 70% too weak. Differences between like cases had 13 of 16 signs right, but a median error of 53%, where 50% was allowed. That covers only the hosts Al, Fe, Ni, Cu, Ag, Ta and W."], "members": [{"member": "Nb", "PBEsol": 0.56, "r²SCAN": 0.58, "RPBE": 0.56}, {"member": "Mo", "PBEsol": 0.88, "r²SCAN": 0.98, "RPBE": 0.87}, {"member": "Ta", "PBEsol": 0.82, "r²SCAN": 0.82, "RPBE": 0.77}, {"member": "W", "PBEsol": 1.24, "r²SCAN": 1.39, "RPBE": 1.21}], "agreement": {"margin": 0.03, "all methods": {"on_each_member's_sign": {"agree": 4, "disagree": 0}, "on_each_pair's_order": {"agree": 6, "disagree": 0}}, "r²SCAN against PBEsol": {"on_each_member's_sign": {"agree": 4, "disagree": 0}, "on_each_pair's_order": {"agree": 6, "disagree": 0}, "mean_difference": 0.0675, "mean_absolute_difference_as_percent_of_the_mean_size": 7.7, "mean_absolute_difference_in_changes_between_members_as_percent_of_their_mean_size": 25.2}, "RPBE against PBEsol": {"on_each_member's_sign": {"agree": 4, "disagree": 0}, "on_each_pair's_order": {"agree": 6, "disagree": 0}, "mean_difference": -0.0225, "mean_absolute_difference_as_percent_of_the_mean_size": 2.6, "mean_absolute_difference_in_changes_between_members_as_percent_of_their_mean_size": 8.1}}}]}